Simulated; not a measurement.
{"series": "Selective deposition: AlH₃(NMe₃) [trihydrido(trimethylamine)aluminium] on a layer of SiMe₃(NMe₂) [(dimethylamino)trimethylsilane] on each surface", "what_changes": "the surface", "about": "These values are gathered from the members' own records, and the series may have further members that aren't given here. A pair of members is compared in the methods that have both. The methods disagree on it if two put it in opposite orders, each by more than any stated margin, and it's otherwise too close to tell if one is within that margin. Signs are counted likewise. A percentage is null where the mean size is within the margin. Agreement between methods doesn't show that they're right.", "quantities": [{"quantity": "the whole precursor's adsorption energy on the full layer, in eV", "methods_and_checks": ["Plane-wave PAW DFT on slabs in the DFT code. Learned potentials proposed the structures, r²SCAN+rVV10 converged them, and any other method is a single point on those. Energies have no zero-point terms. Each member has the fastest of its searched reactions, by transition-state theory at 250 °C and 10 Pa, so the sort can change along the series. A product can fall back until its by-product leaves, or until a further step uses it up, which is assumed to take a second. An H atom that splits off an arriving molecule on a metal is assumed not to return. The layer is one packing in a small periodic cell, on an ideal slab, and a missing molecule repeats in every cell. A real layer has a range of gaps, and boundaries and dirt, and can spread aside to make room. A co-reactant can also change it, as by hydrolysing a silane's remaining ligands. So these numbers don't say whether a real film grows. No barrier in a layer has been checked against a measurement. Forty cases on layers were searched again, from another seed and with twice the effort. In r²SCAN+rVV10, 76 bound states moved by 0.06 eV on average (5% of the binding), and three were lower by 0.2 to 0.9 eV. 126 reactions' tops moved by 0.15 eV (13% of their mean distance from the gas's level): 12 were lower by 0.2 to 1.3 eV, and 14 higher by 0.2 to 1.0. So the fastest rate at 250 °C moved over a hundredfold on 17 of 75 faces. Both searches share their potentials and their rules for sites, and can miss the same path. These are calculated steps on ideal slabs, and no forecast of whether or where a film grows, even where the methods agree. A rule that we built on such steps called 22 of 50 published cases of selective deposition rightly (44%), where always saying “no selectivity” gets 25."], "members": [{"member": "amorphous SiO₂ with 4.1 OH per nm²", "r²SCAN+rVV10": -0.43, "rev-vdW-DF2": -0.39, "optB88-vdW": -0.6, "HSE06-D3(BJ)": -0.48, "ωB97M-V": -0.51}, {"member": "bare Ru(0001)", "note": "It binds more strongly beyond a barrier to its entry.", "r²SCAN+rVV10": -0.44, "rev-vdW-DF2": -0.39, "optB88-vdW": -0.54}, {"member": "methylated amorphous SiO₂ (a model of SiOCH), with 2.8 Si–CH₃ and 1.4 OH per nm²", "r²SCAN+rVV10": -0.53, "rev-vdW-DF2": -0.49, "optB88-vdW": -0.7, "HSE06-D3(BJ)": -0.59, "ωB97M-V": -0.59}], "agreement": {"margin": 0.1, "all methods": {"on_each_member's_sign": {"agree": 3, "disagree": 0}, "on_each_pair's_order": {"agree": 0, "disagree": 0, "too_close_to_tell": 3}}, "rev-vdW-DF2 against r²SCAN+rVV10": {"on_each_member's_sign": {"agree": 3, "disagree": 0}, "on_each_pair's_order": {"agree": 0, "disagree": 0, "too_close_to_tell": 3}, "mean_difference": 0.0433, "mean_absolute_difference_as_percent_of_the_mean_size": 9.3, "mean_absolute_difference_in_changes_between_members_as_percent_of_their_mean_size": null}, "optB88-vdW against r²SCAN+rVV10": {"on_each_member's_sign": {"agree": 3, "disagree": 0}, "on_each_pair's_order": {"agree": 0, "disagree": 0, "too_close_to_tell": 3}, "mean_difference": -0.147, "mean_absolute_difference_as_percent_of_the_mean_size": 31.4, "mean_absolute_difference_in_changes_between_members_as_percent_of_their_mean_size": null}, "HSE06-D3(BJ) against r²SCAN+rVV10": {"on_each_member's_sign": {"agree": 2, "disagree": 0}, "on_each_pair's_order": {"agree": 0, "disagree": 0, "too_close_to_tell": 1}, "mean_difference": -0.055, "mean_absolute_difference_as_percent_of_the_mean_size": 11.5, "mean_absolute_difference_in_changes_between_members_as_percent_of_their_mean_size": 10.0}, "ωB97M-V against r²SCAN+rVV10": {"on_each_member's_sign": {"agree": 2, "disagree": 0}, "on_each_pair's_order": {"agree": 0, "disagree": 0, "too_close_to_tell": 1}, "mean_difference": -0.07, "mean_absolute_difference_as_percent_of_the_mean_size": 14.6, "mean_absolute_difference_in_changes_between_members_as_percent_of_their_mean_size": 20.0}}}, {"quantity": "the whole precursor's adsorption energy on the layer with one molecule missing, in eV", "methods_and_checks": ["Plane-wave PAW DFT on slabs in the DFT code. Learned potentials proposed the structures, r²SCAN+rVV10 converged them, and any other method is a single point on those. Energies have no zero-point terms. Each member has the fastest of its searched reactions, by transition-state theory at 250 °C and 10 Pa, so the sort can change along the series. A product can fall back until its by-product leaves, or until a further step uses it up, which is assumed to take a second. An H atom that splits off an arriving molecule on a metal is assumed not to return. The layer is one packing in a small periodic cell, on an ideal slab, and a missing molecule repeats in every cell. A real layer has a range of gaps, and boundaries and dirt, and can spread aside to make room. A co-reactant can also change it, as by hydrolysing a silane's remaining ligands. So these numbers don't say whether a real film grows. No barrier in a layer has been checked against a measurement. Forty cases on layers were searched again, from another seed and with twice the effort. In r²SCAN+rVV10, 76 bound states moved by 0.06 eV on average (5% of the binding), and three were lower by 0.2 to 0.9 eV. 126 reactions' tops moved by 0.15 eV (13% of their mean distance from the gas's level): 12 were lower by 0.2 to 1.3 eV, and 14 higher by 0.2 to 1.0. So the fastest rate at 250 °C moved over a hundredfold on 17 of 75 faces. Both searches share their potentials and their rules for sites, and can miss the same path. These are calculated steps on ideal slabs, and no forecast of whether or where a film grows, even where the methods agree. A rule that we built on such steps called 22 of 50 published cases of selective deposition rightly (44%), where always saying “no selectivity” gets 25."], "members": [{"member": "amorphous SiO₂ with 4.1 OH per nm²", "r²SCAN+rVV10": -0.62, "rev-vdW-DF2": -0.6, "optB88-vdW": -0.83, "HSE06-D3(BJ)": -0.68, "ωB97M-V": -0.67}, {"member": "bare Ru(0001)", "rev-vdW-DF2": -3.4, "optB88-vdW": -3.42}]}, {"quantity": "the energy of the fastest reaction's top on the layer with one molecule missing, from the reactants, in eV", "methods_and_checks": ["Plane-wave PAW DFT on slabs in the DFT code. Learned potentials proposed the structures, r²SCAN+rVV10 converged them, and any other method is a single point on those. Energies have no zero-point terms. Each member has the fastest of its searched reactions, by transition-state theory at 250 °C and 10 Pa, so the sort can change along the series. A product can fall back until its by-product leaves, or until a further step uses it up, which is assumed to take a second. An H atom that splits off an arriving molecule on a metal is assumed not to return. The layer is one packing in a small periodic cell, on an ideal slab, and a missing molecule repeats in every cell. A real layer has a range of gaps, and boundaries and dirt, and can spread aside to make room. A co-reactant can also change it, as by hydrolysing a silane's remaining ligands. So these numbers don't say whether a real film grows. No barrier in a layer has been checked against a measurement. Forty cases on layers were searched again, from another seed and with twice the effort. In r²SCAN+rVV10, 76 bound states moved by 0.06 eV on average (5% of the binding), and three were lower by 0.2 to 0.9 eV. 126 reactions' tops moved by 0.15 eV (13% of their mean distance from the gas's level): 12 were lower by 0.2 to 1.3 eV, and 14 higher by 0.2 to 1.0. So the fastest rate at 250 °C moved over a hundredfold on 17 of 75 faces. Both searches share their potentials and their rules for sites, and can miss the same path. These are calculated steps on ideal slabs, and no forecast of whether or where a film grows, even where the methods agree. A rule that we built on such steps called 22 of 50 published cases of selective deposition rightly (44%), where always saying “no selectivity” gets 25."], "members": [{"member": "amorphous SiO₂ with 4.1 OH per nm²", "note": "AlH₃(NMe₃) → AlH₃* + NMe₃. Its top is a constrained structure, and no saddle. Its products apart lie higher still.", "r²SCAN+rVV10": -0.09, "rev-vdW-DF2": -0.08, "optB88-vdW": -0.27, "HSE06-D3(BJ)": -0.17, "ωB97M-V": -0.16}, {"member": "bare Ru(0001)", "note": "AlH₃(NMe₃) → AlH₂(NMe₃)* + H*.", "r²SCAN+rVV10": -4.14, "rev-vdW-DF2": -3.59, "optB88-vdW": -3.44}], "agreement": {"margin": 0.1, "all methods": {"on_each_member's_sign": {"agree": 1, "disagree": 0, "too_close_to_tell": 1}, "on_each_pair's_order": {"agree": 1, "disagree": 0}}, "rev-vdW-DF2 against r²SCAN+rVV10": {"on_each_member's_sign": {"agree": 1, "disagree": 0, "too_close_to_tell": 1}, "on_each_pair's_order": {"agree": 1, "disagree": 0}, "mean_difference": 0.28, "mean_absolute_difference_as_percent_of_the_mean_size": 13.2, "mean_absolute_difference_in_changes_between_members_as_percent_of_their_mean_size": 13.3}, "optB88-vdW against r²SCAN+rVV10": {"on_each_member's_sign": {"agree": 1, "disagree": 0, "too_close_to_tell": 1}, "on_each_pair's_order": {"agree": 1, "disagree": 0}, "mean_difference": 0.26, "mean_absolute_difference_as_percent_of_the_mean_size": 20.8, "mean_absolute_difference_in_changes_between_members_as_percent_of_their_mean_size": 21.7}}}]}